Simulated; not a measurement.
{"series": "Ordered monolayers: R = pentafluorophenyl; bare Mo(110); 3.58 molecules per nm²", "what_changes": "the head", "about": "These values are gathered from the members' own records, and the series may have further members that aren't given here. A pair of members is compared in the methods that have both. The methods disagree on it if two put it in opposite orders, each by more than any stated margin, and it's otherwise too close to tell if one is within that margin. Signs are counted likewise. A percentage is null where the mean size is within the margin. Agreement between methods doesn't show that they're right.", "quantities": [{"quantity": "the energy of the equation, per molecule, in eV", "methods_and_checks": ["Plane-wave PAW DFT in VASP 6.6.1, at 0 K with no vibrations. rev-vdW-DF2 relaxed the structures, and r²SCAN+rVV10, optB88-vdW and BEEF-vdW are single points on those. These calculations missed our marks against measured monolayers, as their changes of work function are off by 69 to 87%, mostly too negative, and their energies are unchecked. A second, harder search of 55 random layers found a packing over 0.1 eV lower for 3 of them, by up to 0.3 eV (16%). It moved their changes of work function, which depend strongly on the packing, by about 0.14 eV (12%) on average, and by up to 1.6 eV."], "members": [{"member": "R–PO(OH)₂ → RPO₃H* + ½ H₂", "rev-vdW-DF2": -3.08, "r²SCAN+rVV10": -3.31, "optB88-vdW": -3.35, "BEEF-vdW": -2.65}, {"member": "R–SH → RS* + ½ H₂", "rev-vdW-DF2": -2.72, "r²SCAN+rVV10": -2.97, "optB88-vdW": -2.84, "BEEF-vdW": -2.49}], "agreement": {"margin": 0.1, "all methods": {"on_each_member's_sign": {"agree": 2, "disagree": 0}, "on_each_pair's_order": {"agree": 1, "disagree": 0}}, "r²SCAN+rVV10 against rev-vdW-DF2": {"on_each_member's_sign": {"agree": 2, "disagree": 0}, "on_each_pair's_order": {"agree": 1, "disagree": 0}, "mean_difference": -0.24, "mean_absolute_difference_as_percent_of_the_mean_size": 8.3, "mean_absolute_difference_in_changes_between_members_as_percent_of_their_mean_size": 5.6}, "optB88-vdW against rev-vdW-DF2": {"on_each_member's_sign": {"agree": 2, "disagree": 0}, "on_each_pair's_order": {"agree": 1, "disagree": 0}, "mean_difference": -0.195, "mean_absolute_difference_as_percent_of_the_mean_size": 6.7, "mean_absolute_difference_in_changes_between_members_as_percent_of_their_mean_size": 41.7}, "BEEF-vdW against rev-vdW-DF2": {"on_each_member's_sign": {"agree": 2, "disagree": 0}, "on_each_pair's_order": {"agree": 1, "disagree": 0}, "mean_difference": 0.33, "mean_absolute_difference_as_percent_of_the_mean_size": 11.4, "mean_absolute_difference_in_changes_between_members_as_percent_of_their_mean_size": 55.6}}}, {"quantity": "the change of work function, in eV", "methods_and_checks": ["Plane-wave PAW DFT in VASP 6.6.1, at 0 K with no vibrations. rev-vdW-DF2 relaxed the structures, and r²SCAN+rVV10, optB88-vdW and BEEF-vdW are single points on those. These calculations missed our marks against measured monolayers, as their changes of work function are off by 69 to 87%, mostly too negative, and their energies are unchecked. A second, harder search of 55 random layers found a packing over 0.1 eV lower for 3 of them, by up to 0.3 eV (16%). It moved their changes of work function, which depend strongly on the packing, by about 0.14 eV (12%) on average, and by up to 1.6 eV."], "members": [{"member": "R–PO(OH)₂ → RPO₃H* + ½ H₂", "rev-vdW-DF2": -0.8, "r²SCAN+rVV10": -0.96, "optB88-vdW": -0.76, "BEEF-vdW": -0.61}, {"member": "R–SH → RS* + ½ H₂", "rev-vdW-DF2": 0.21, "r²SCAN+rVV10": 0.11, "optB88-vdW": 0.27, "BEEF-vdW": 0.41}], "agreement": {"margin": 0.3, "all methods": {"on_each_member's_sign": {"agree": 1, "disagree": 0, "too_close_to_tell": 1}, "on_each_pair's_order": {"agree": 1, "disagree": 0}}, "r²SCAN+rVV10 against rev-vdW-DF2": {"on_each_member's_sign": {"agree": 1, "disagree": 0, "too_close_to_tell": 1}, "on_each_pair's_order": {"agree": 1, "disagree": 0}, "mean_difference": -0.13, "mean_absolute_difference_as_percent_of_the_mean_size": 25.7, "mean_absolute_difference_in_changes_between_members_as_percent_of_their_mean_size": 5.9}, "optB88-vdW against rev-vdW-DF2": {"on_each_member's_sign": {"agree": 1, "disagree": 0, "too_close_to_tell": 1}, "on_each_pair's_order": {"agree": 1, "disagree": 0}, "mean_difference": 0.05, "mean_absolute_difference_as_percent_of_the_mean_size": 9.9, "mean_absolute_difference_in_changes_between_members_as_percent_of_their_mean_size": 2.0}, "BEEF-vdW against rev-vdW-DF2": {"on_each_member's_sign": {"agree": 1, "disagree": 0, "too_close_to_tell": 1}, "on_each_pair's_order": {"agree": 1, "disagree": 0}, "mean_difference": 0.195, "mean_absolute_difference_as_percent_of_the_mean_size": 38.6, "mean_absolute_difference_in_changes_between_members_as_percent_of_their_mean_size": 1.0}}}]}